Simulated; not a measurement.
{"formula": "Ti2PdAs2", "space_group": "P6_3/mmc", "property": "orbital make-up of the electronic states", "method": {"name": "r²SCAN, with Löwdin's projections of the states", "program": "our DFT code", "known_error": "In our tests on 61 crystals, our DFT code and VASP agreed within 0.05 eV on a centre and 1 point on a share nine times in ten, but another choice of orbitals often changes a share by 10 to 60% of itself, and typically moves a centre by 0.1 eV, or by 0.3 for an early metal's d and 0.7 for a metal's p."}, "notes": ["Our DFT code projects the states on free atoms' orbitals, made orthogonal by Löwdin's method, and our own script averages over energy, so counts and shares are approximate.", "A shell's centre is the mean energy of the middle 80% of its filled states, over all its element's atoms, and its marks are the means around their 10% and 90% points. Its count includes its share of the bonds, so a formally empty shell has one too.", "Energies are from the Fermi level, and states are counted down to −12 eV, or −17 for Ti 3d, As 4s and As 4p. A shell may have gaps between its marks, so its centre is a mean and needn't be a level. Weight in a distant band can pull a mark far out, and the centre too.", "Densities of states are of both spins, and are converged to about 5%, except beside narrow peaks and in dips. Those at the Fermi level are averaged over about 0.1 eV, so beside a steep edge they take in its tail.", "The rest of the states lies in shells that aren't named, such as most elements' outer s, or in no orbital, as between the atoms. Most metals' empty p shells aren't projected on, so their neighbours' counts and shares take in part of that weight."], "structure": {"cell": {"a": 4.026, "c": 12.008}, "sites": [["Ti", "4f", "1/3", "2/3", 0.6045], ["Pd", "2b", 0, 0, 0.25], ["As", "2a", 0, 0, 0], ["As", "2c", "1/3", "2/3", 0.25]], "relaxed_in": "r²SCAN", "starting_structure": "a guess, made by putting other elements into a known structure and scaling its cell"}, "values": {"filled_shells": {"Ti 3d": {"electrons_per_atom": 2.9, "centre_eV": -2.13, "lower_mark_eV": -5.9, "upper_mark_eV": -0.4}, "Pd 4d": {"electrons_per_atom": 9.1, "centre_eV": -4.54, "lower_mark_eV": -6.5, "upper_mark_eV": -2.1}, "As 4s": {"electrons_per_atom": 1.6, "centre_eV": -12.27, "lower_mark_eV": -13.1, "upper_mark_eV": -8.8}, "As 4p": {"electrons_per_atom": 3.9, "centre_eV": -4.28, "lower_mark_eV": -6.7, "upper_mark_eV": -1.6}}, "states_at_the_fermi_level_per_eV_per_atom": 0.32, "mean_states_per_eV_per_atom_in_ranges_from_the_fermi_level": {"−1.5 to 0 eV": 0.51, "−0.3 to 0 eV": 0.31, "0 to 0.3 eV": 0.55, "0 to 1.5 eV": 1.29}, "shares_at_the_fermi_level_percent": {"Ti 3d": 84, "Pd 4d": 6, "As 4p": 4, "As 4s": 2, "the rest": 5}, "states_at_the_fermi_level_per_eV_per_atom_of_its_element": {"Ti 3d": 0.68, "Pd 4d": 0.092, "As 4s": 0.014, "As 4p": 0.031}}, "ground_state": {"method": "r²SCAN", "program": "our DFT code", "energy_above_hull_meV_per_atom": 203, "magnetic_order": "none"}, "notes_on_the_results": {"notes": ["Within 1.5 eV of the Fermi level the density of states, per eV and atom and averaged over about 0.1 eV, is highest (1.91) at +0.65 eV. It stays above half of that from +0.28 to +1.18 eV. Within 1.5 eV of the Fermi level it is lowest (0.27) at −0.10 eV."]}, "run_times": {"this_property": ["Our DFT code, r²SCAN single point with density of states (10 atoms, 300 k-points, 2,166-point k-mesh for the density of states): 17 s on 16 vCPUs (AMD EPYC)."]}}